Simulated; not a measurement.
{"property": "energy of slip along a plane", "host": "GaN", "host_structure": "wurtzite", "slip": "slip by 1/3[1 -1 0 0] on (0 0 0 1), in the glide set", "condition": "−3% of normal strain", "series": ["The slip by 1/3[1 -1 0 0] on (0 0 0 1), in the glide set in wurtzite GaN, by normal strain"], "definition": "It's the generalised stacking-fault energy: the excess over the perfect crystal, for each unit of area, as the crystal above a plane slips on that below. Its highest value is the unstable fault energy, and isn't a dislocation's Peierls barrier. On the straight path the atoms and the cell relax only along the normal. No atom relaxes along the vector, and the plane keeps its smallest cell, so a lower route may exist. Where the plane has unlike gaps between its layers of atoms, the curve is for one of them, which the structure shows. The strain lies along the normal, with the plane's lattice held. Every functional's energy is at r²SCAN's constant normal stress, and counts the work done against that, which is most of the strain's effect, so their agreement on it says little.", "method": "r²SCAN, with plane waves and PAW, in a leaning periodic cell of 16 atoms with no vacuum, and one slip plane in its 20 Å. The learned potential PET-MAD mapped 77 shifts, up to 0.6 Å to either side of the straight path, in the unstrained neutral crystal. It found no route over 4% lower, and r²SCAN's top fell by under 2% when it was shaken and freed sideways. The plane waves faded out smoothly about a cutoff of 510 eV, with Gaussian smearing of 0.05 eV, and energies are taken to zero width. It was relaxed on 9×9×1 k-points, and its energy is on 14×14×1. The DFT code's search for lower electronic states ran on each final structure, and included magnetic ones. HSE06, PBEsol and LDA repeated the highest points and the end as single points on r²SCAN's structures, at 480, 480 and 480 eV. The structures were scaled by 1.000 for PBEsol and 0.991 for LDA, which brings the pure host to that functional's own volume. HSE06 took the coarser mesh, and its energies add r²SCAN's change from that to the finer one. There is no spin–orbit coupling, and no vibration or temperature. Neighbours are listed out to 2.37 Å, or to 1.22 times the nearest one's distance if that is more.", "known_errors": "The energy of slip hasn't been checked against measurements. Cells half as long again moved six curves' tops by 0.3% on average. A search on a wider grid, with about four times the points, found no lower unbroken path for any of 20 curves drawn at random. The effect of strain or of carriers hasn't been checked against measurements.", "geometry_r2SCAN": {"vector_in_the_printed_cells_ang": [0.0, 1.838, 0.0], "its_length_ang": 1.838, "gap_between_the_atomic_planes_ang": 0.591}, "straight_path": {"highest_energy_mJ_per_m2": {"r2SCAN": 2146, "HSE06": 2184, "PBEsol": 2075, "LDA": 2192}, "agreement": "The methods agree on the sign. They span 117, or 5% of their mean size.", "its_share_of_the_vector": 0.5, "steepest_slope_r2SCAN_GPa": 37.28, "curve_r2SCAN": {"share_of_the_vector": [0.1, 0.2, 0.3, 0.4, 0.5, 0.6, 0.7, 0.8, 0.9, 1.0], "energy_mJ_per_m2": [336, 993, 1604, 2004, 2146, 2023, 1639, 1044, 398, 66.6], "restoring_stress_GPa": [31.42, 36.75, 28.3, 14.89, 0.5, -13.91, -27.42, -36.03, -30.95, 0.0], "expansion_along_the_normal_ang": [0.03, 0.09, 0.14, 0.18, 0.2, 0.19, 0.15, 0.1, 0.04, 0.01], "gap_on_the_mesh_eV": [2.9, 2.5, 2.18, 2.0, 1.93, 1.95, 2.09, 2.37, 2.74, 2.84], "shortest_distance_across_the_plane_ang": ["N–Ga 1.86", "N–Ga 1.82", "N–Ga 1.79", "N–Ga 1.78", "N–Ga 1.78", "N–Ga 1.78", "N–Ga 1.80", "N–Ga 1.82", "N–Ga 1.86", "N–Ga 1.93"]}, "at_the_highest_point_r2SCAN": {"on_the_coarser_mesh_mJ_per_m2": 2146, "nearest_inequivalent_atoms": [{"element": "N", "height_ang": -2.89, "neighbours_ang": "1 Ga at 1.912, 3 Ga at 1.934", "bader_charge_e": -1.67}, {"element": "Ga", "height_ang": -2.29, "neighbours_ang": "1 N at 1.890, 3 N at 1.934", "bader_charge_e": 1.7}, {"element": "N", "height_ang": -0.4, "neighbours_ang": "2 Ga at 1.780, 1 Ga at 1.890", "bader_charge_e": -1.66}, {"element": "Ga", "height_ang": 0.4, "neighbours_ang": "2 N at 1.780, 1 N at 1.907", "bader_charge_e": 1.63}, {"element": "N", "height_ang": 2.31, "neighbours_ang": "1 Ga at 1.907, 3 Ga at 1.935", "bader_charge_e": -1.67}, {"element": "Ga", "height_ang": 2.91, "neighbours_ang": "1 N at 1.912, 3 N at 1.935", "bader_charge_e": 1.68}], "cell_ang": [[3.184, 0.0, 0.0], [1.592, 2.757, 0.0], [0.0, 0.919, 20.315]], "atoms_ang": ["Ga 1.592 0.919 0.303", "N 1.592 0.919 2.215", "Ga 3.184 1.838 2.823", "N 3.184 1.838 4.735", "Ga 1.592 0.919 5.344", "N 1.592 0.919 7.255", "Ga 3.184 1.838 7.858", "N 3.184 1.838 9.748", "Ga 1.592 1.838 10.546", "N 1.592 1.838 12.453", "Ga 3.184 2.757 13.058", "N 3.184 2.757 14.970", "Ga 1.592 1.838 15.578", "N 1.592 1.838 17.490", "Ga 3.184 2.757 18.098", "N 3.184 2.757 20.010"]}}, "energy_at_the_straight_path's_end_mJ_per_m2": {"r2SCAN": 66.6, "HSE06": 91.6, "PBEsol": 55.5, "LDA": 49.4}, "perfect_crystal_r2SCAN": {"space_group": "P6_3mc (186)", "unstrained_cell_to_which_the_indices_refer": {"a_ang": 3.184, "b_ang": 3.184, "c_ang": 5.184, "alpha": 90.0, "beta": 90.0, "gamma": 120.0}, "bulk_modulus_at_fixed_shape_and_sites_GPa": 197, "unstrained_gap_eV": 2.37, "stress_xx_yy_zz_GPa_tension_positive": [-3.3, -3.3, -12.4], "atoms": [{"element": "Ga", "neighbours_ang": "1 N at 1.923, 3 N at 1.931", "bader_charge_e": 1.68}, {"element": "N", "neighbours_ang": "1 Ga at 1.923, 3 Ga at 1.931", "bader_charge_e": -1.68}]}, "run_times": ["r²SCAN relaxation of the perfect crystal, in the DFT code (4 atoms): 12 s on 8 vCPUs (AMD EPYC).", "a search of paths of slip on the learned potential PET-MAD (12 atoms): 25 s on 16 vCPUs (AMD EPYC).", "r²SCAN single points of the perfect crystal, in the DFT code (16 atoms): 14 s on 8 vCPUs (AMD EPYC).", "r²SCAN relaxations and single points along a slip, in the DFT code, 2 runs (16 atoms): 36 to 178 s each on 16 vCPUs (AMD EPYC).", "HSE06 single points on r²SCAN's structures, in the DFT code (16 atoms): 16 s on one H200.", "PBEsol search for the perfect crystal's volume, in the DFT code (4 atoms): 4 s on 8 vCPUs (AMD EPYC).", "PBEsol single points on r²SCAN's structures, in the DFT code (16 atoms): 20 s on 16 vCPUs (AMD EPYC).", "LDA search for the perfect crystal's volume, in the DFT code (4 atoms): 4 s on 8 vCPUs (AMD EPYC).", "LDA single points on r²SCAN's structures, in the DFT code (16 atoms): 20 s on 16 vCPUs (AMD EPYC)."]}